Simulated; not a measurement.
{"material": "R-3m PtCoO₂(0001) on Fm-3m CdO(100)", "family": "metals on semiconductors and insulators", "design": {"substrate": "CdO", "film": "PtCoO2", "fit": 1}, "method": "One abrupt interface between two stoichiometric slabs in vacuum, at 0 K, with the film strained to the substrate. Each crystal was relaxed beforehand in r²SCAN+rVV10 in VASP. The learned potential PET-MAD ranked its faces and endings, and with D3 chose the arrangement, and but for a ferromagnet set the film's thinning and inner displacements and each slab's far face, which DFT holds as they are. r²SCAN+rVV10 in our DFT code (PAW, 480 eV, dipole correction) relaxed up to 6 Å on each side of the interface, and the same atoms of each slab alone, for up to three pairs of endings. The values are those of the pair with the highest work of separation less what its two cuts cost in the potential. Band edges are those of the unstrained bulk crystals in HSE06, plus any spin–orbit shift from r²SCAN in VASP, lined up by the atoms' potentials in each slab's middle, and followed to the interface along any field there.", "check_against_measurements": {"summary": "The barriers were compared with published measurements on 249 pairs, whatever face was measured and with a pair's two barriers related by its measured gap, and were 0.45 eV off for electrons and 0.53 for holes (root mean square), with the largest misses on wide gaps. Their differences between two substrates under one metal beat predicting none, though for electrons only narrowly without the gaps of over 5 eV, but those between two metals on one substrate didn't: they were 0.44 eV off against 0.38, though 70% of those measured at 0.2 eV or more had the right sign. The works were compared with those of 62 pairs, mostly from liquid drops on ceramics or glass and then raised by 28% (the median by which the solid metals' calculated surface energies exceed their liquids' measured surface tensions), and were 0.76 J/m² too high on average, most of all on nitrides, SiC and diamond, and their differences were worse than predicting none (1.04 against 0.54 J/m²). The dipole is unchecked. Where two metals' barriers were calculated to differ by 0.65 eV or more, the measured difference was typically a third of that, so a ranking of metals is the calculation's, and may not hold in real contacts. The 25 electron barriers that were calculated at 0.6 eV or less, with 1.5 eV or more for holes, were 0.5 eV too low on average. About a fifth of the library was added after this comparison: most of its magnets, ordered alloys and semimetals, every crystal of over 24 atoms, and those with Pr, Nd or a noble gas. Eleven electron barriers with those metals, seven of them Cr's, were then 0.77 eV off, or 0.43 without Cr on BN, which was 2.2 eV too low. Three more were stopped unfinished.", "properties": {"electron barrier": {"bar": "missed, with an error in a change of substrate of 0.63 eV, against a bar of 0.40 and 1.31 for predicting no change", "least_change_taken_as_resolved": "0.65 eV"}, "hole barrier": {"bar": "missed, with an error in a change of substrate of 0.80 eV, against a bar of 0.40 and 1.71 for predicting no change", "least_change_taken_as_resolved": "0.8 eV"}}, "failed": {"a barrier's change between two metals on one substrate": "an error of 0.44 eV, against a bar of 0.40 and 0.38 for predicting no change", "work of separation": "an error in a change of 1.04 J/m², against a bar of 0.45 and 0.54 for predicting no change"}}, "known_limit": "Against measurements of liquid metals on crystals with a gap, this method's works of separation did worse than predicting no change. They are those of ideal, clean faces, and can be many times the measured ones, above all on diamond, SiC and nitrides. Our DFT code often warns that a k-mesh, which is shifted off Γ, lacks the crystal's symmetry. For 107 bulk crystals with that warning, the HSE06 gaps were within 0.1 eV of VASP's. Its effect on the slabs is untested.", "warnings": ["Nothing tests whether the two crystals would react, or whether this interface could be grown. Other faces, endings or oxygen contents can give very different values."], "caution": "Some of these results are doubtful; see the notes after them.", "substrate": {"formula": "CdO", "space_group": "Fm-3m", "lattice_lengths_A": [4.706, 4.706, 4.706], "face": "(100)", "cells_in_the_ending": 1, "outer_planes_before_relaxing": "CdO, CdO at 2.4 Å", "hse06_gap_eV": 0.88, "spin_orbit_coupling_included": true, "bare_ionisation_energy_eV": 5.72, "bare_electron_affinity_eV": 4.84}, "film": {"formula": "PtCoO2", "space_group": "R-3m", "lattice_lengths_A": [2.815, 2.815, 17.819], "face": "(0001)", "cells_in_the_ending": 1, "outer_planes_before_relaxing": "Pt, O at 2.0 Å, Co at 3.0 Å", "bare_work_function_eV": 5.39}, "fit": "5 cells of PtCoO₂(0001) on 3 of CdO(100), with [10-10] along [001], in 33.2 Å² and 100 atoms; the film is strained by +0.3% and −3.5% in the plane and +0.8% along its normal", "values": {"electron_barrier_eV": -1.23, "hole_barrier_eV": 2.11, "work_of_separation_J_per_m2": 2.72, "shortest_distance_across_A": 2.13, "interface_dipole_eV": 1.78}, "standard_errors": {"electron_barrier_eV": 1.23, "hole_barrier_eV": 1.23}, "definitions": {"electron_barrier_eV": "The substrate's conduction edge less the Fermi level.", "hole_barrier_eV": "The Fermi level less the substrate's valence edge.", "work_of_separation_J_per_m2": "The energy to part the interface into two relaxed slabs, with the film still strained.", "shortest_distance_across_A": "The shortest distance between an atom of the substrate and one of the film.", "interface_dipole_eV": "How far joining raises the film's levels against the substrate's, from where a common vacuum level puts them.", "standard_errors": "Rough allowances for tied endings, a field in a slab or charge in r²SCAN's bands. They aren't statistical, and leave out the method's own error."}, "search": ["the learned potential PET-MAD, with D3's dispersion, relaxed 32 placings of 2 pairs of endings, and has a work of separation of 2.72 J/m² for this one", "CdO ends, before relaxing and in one cell of its face, in CdO, CdO at 2.4 Å", "PtCoO₂ ends, before relaxing and in one cell of its face, in Pt, O at 2.0 Å, Co at 3.0 Å"], "other_endings": [], "bonding": "shortest distance across 2.13 Å (Pt–O, the film's atom first); contacts within 1.17 times their covalent radii and 0.7 Å of both atoms' shortest: Pt–O 9.0 per nm² at 2.13–2.19 Å, Pt–Cd 12.0 per nm² at 2.55–2.84 Å", "structure": {"cell_A": [[3.327, 3.327, 0.0], [-6.655, 3.327, 0.0], [0.0, 0.0, 48.0]], "symbols": "Cd O Cd O Cd O Cd O Cd O Cd O Cd O Cd O Cd O Cd O Cd O Cd O Cd O Cd O Cd O Cd O Cd O Cd O Cd O Cd O Cd O Cd O Cd O Cd O Cd O Cd O Cd O Cd O Cd O Cd O O Co O Pt O Co O Pt O Co O Pt O Co O Pt O Co O Pt O Co O Pt O Co O Pt O Co O Pt O Co O Pt O Co O Pt", "substrate_atoms": 60, "positions_from_the_learned_potential_A": [[-1.66, 4.99, 7.3], [-3.33, 3.33, 7.29], [-3.33, 3.33, 9.62], [-1.67, 4.99, 9.63], [-1.66, 4.99, 11.96], [-3.33, 3.33, 11.96], [-3.33, 3.33, 14.31], [-1.66, 4.99, 14.31], [-1.66, 4.99, 16.67], [-3.33, 3.33, 16.67], [-3.33, 3.33, 19.02], [-1.66, 4.99, 19.02], [-1.66, 4.99, 21.37], [-3.33, 3.33, 21.37], [-3.33, 3.33, 23.73], [-1.66, 4.99, 23.73], [-1.65, 4.98, 26.03], [-3.34, 3.34, 26.15], [-3.35, 3.35, 28.37], [-1.54, 4.87, 28.65], [-4.99, 4.99, 7.3], [-3.33, 6.65, 7.29], [3.32, 3.33, 9.62], [1.66, 1.66, 9.63], [1.66, 1.66, 11.96], [0.0, 0.0, 11.96], [0.0, 0.0, 14.31], [1.66, 1.66, 14.31], [1.66, 1.66, 16.67], [0.0, 0.0, 16.67], [0.0, 0.0, 19.02], [1.66, 1.66, 19.02], [1.66, 1.66, 21.37], [0.0, 0.0, 21.37], [0.0, 0.0, 23.73], [1.66, 1.66, 23.73], [1.65, 1.67, 26.03], [-3.32, 6.64, 26.15], [-3.3, 6.63, 28.37], [1.55, 1.78, 28.65], [-1.66, 1.66, 7.3], [-0.0, 3.33, 7.29], [-0.0, 3.33, 9.62], [-1.67, 1.66, 9.63], [-1.66, 1.66, 11.96], [-0.0, 3.33, 11.96], [-0.0, 3.33, 14.31], [-1.66, 1.66, 14.31], [-1.66, 1.66, 16.67], [-0.0, 3.33, 16.67], [-0.0, 3.33, 19.02], [-1.66, 1.66, 19.02], [-1.66, 1.66, 21.37], [-0.0, 3.33, 21.37], [-0.0, 3.33, 23.73], [-1.66, 1.66, 23.73], [-1.66, 1.66, 26.04], [-0.0, 3.33, 26.08], [0.0, 3.33, 28.37], [-1.66, 1.66, 28.62], [-5.16, 4.16, 40.71], [-3.62, 3.71, 39.82], [-2.08, 3.25, 38.8], [-2.08, 3.25, 36.83], [-2.07, 3.23, 34.82], [-5.2, 4.13, 33.88], [-3.66, 3.68, 32.96], [-3.64, 3.64, 30.92], [-0.5, 2.83, 40.71], [1.04, 2.37, 39.82], [-4.08, 5.25, 38.8], [-4.08, 5.24, 36.83], [-4.08, 5.26, 34.84], [-0.55, 2.78, 33.79], [1.0, 2.33, 32.81], [1.12, 2.2, 30.75], [2.16, 3.49, 40.71], [-2.95, 6.37, 39.82], [-4.74, 2.58, 38.8], [-4.74, 2.58, 36.83], [-4.73, 2.59, 34.84], [2.11, 3.46, 33.83], [-2.98, 6.32, 32.96], [-3.02, 6.35, 30.92], [-2.5, 4.82, 40.71], [-0.96, 4.37, 39.82], [0.58, 3.92, 38.8], [0.58, 3.91, 36.83], [0.57, 3.9, 34.8], [-2.53, 4.79, 33.88], [-1.0, 4.33, 32.81], [-1.13, 4.46, 30.75], [-3.17, 2.16, 40.71], [-1.62, 1.71, 39.82], [-0.08, 1.25, 38.8], [-0.09, 1.25, 36.83], [-0.11, 1.27, 34.82], [-3.2, 2.12, 33.83], [-1.67, 1.66, 32.79], [-1.67, 1.67, 30.72]], "relaxed_positions_A": [[-1.66, 4.99, 7.3], [-3.33, 3.33, 7.29], [-3.33, 3.33, 9.62], [-1.67, 4.99, 9.63], [-1.66, 4.99, 11.96], [-3.33, 3.33, 11.96], [-3.33, 3.33, 14.31], [-1.66, 4.99, 14.31], [-1.66, 4.99, 16.67], [-3.33, 3.33, 16.67], [-3.33, 3.33, 19.02], [-1.66, 4.99, 19.02], [-1.66, 4.99, 21.37], [-3.33, 3.33, 21.37], [-3.33, 3.33, 23.73], [-1.66, 4.99, 23.73], [-1.65, 4.98, 26.04], [-3.34, 3.34, 26.13], [-3.35, 3.34, 28.36], [-1.54, 4.86, 28.64], [-4.99, 4.99, 7.3], [-3.33, 6.65, 7.29], [3.32, 3.33, 9.62], [1.66, 1.66, 9.63], [1.66, 1.66, 11.96], [0.0, 0.0, 11.96], [0.0, 0.0, 14.31], [1.66, 1.66, 14.31], [1.66, 1.66, 16.67], [0.0, 0.0, 16.67], [0.0, 0.0, 19.02], [1.66, 1.66, 19.02], [1.66, 1.66, 21.37], [0.0, 0.0, 21.37], [0.0, 0.0, 23.73], [1.66, 1.66, 23.73], [1.65, 1.68, 26.04], [-3.32, 6.64, 26.13], [-3.3, 6.64, 28.36], [1.55, 1.8, 28.64], [-1.66, 1.66, 7.3], [-0.0, 3.33, 7.29], [-0.0, 3.33, 9.62], [-1.67, 1.66, 9.63], [-1.66, 1.66, 11.96], [0.0, 3.33, 11.96], [0.0, 3.33, 14.31], [-1.66, 1.66, 14.31], [-1.66, 1.66, 16.67], [0.0, 3.33, 16.67], [0.0, 3.33, 19.02], [-1.66, 1.66, 19.02], [-1.66, 1.66, 21.37], [0.0, 3.33, 21.37], [0.0, 3.33, 23.73], [-1.66, 1.66, 23.73], [-1.66, 1.66, 26.06], [0.0, 3.33, 26.09], [-0.0, 3.33, 28.42], [-1.66, 1.66, 28.6], [-5.16, 4.16, 40.72], [-3.62, 3.71, 39.83], [-2.08, 3.25, 38.81], [-2.08, 3.25, 36.84], [-2.07, 3.22, 34.82], [-5.2, 4.13, 33.88], [-3.66, 3.68, 32.96], [-3.62, 3.61, 30.88], [-0.51, 2.83, 40.72], [1.04, 2.38, 39.83], [-4.08, 5.25, 38.81], [-4.08, 5.24, 36.84], [-4.08, 5.26, 34.85], [-0.55, 2.79, 33.79], [1.0, 2.32, 32.8], [1.15, 2.19, 30.76], [2.16, 3.49, 40.72], [-2.95, 6.37, 39.83], [-4.74, 2.58, 38.81], [-4.75, 2.58, 36.84], [-4.73, 2.58, 34.85], [2.11, 3.46, 33.83], [-2.98, 6.33, 32.96], [-3.03, 6.37, 30.88], [-2.5, 4.82, 40.72], [-0.96, 4.37, 39.83], [0.58, 3.92, 38.81], [0.58, 3.91, 36.84], [0.56, 3.9, 34.81], [-2.53, 4.79, 33.88], [-1.01, 4.34, 32.8], [-1.15, 4.47, 30.76], [-3.17, 2.16, 40.72], [-1.62, 1.71, 39.83], [-0.08, 1.25, 38.81], [-0.09, 1.25, 36.84], [-0.11, 1.27, 34.82], [-3.2, 2.12, 33.83], [-1.67, 1.66, 32.78], [-1.66, 1.67, 30.73]], "largest_force_eV_per_A": 0.021}, "notes_on_the_results": {"warnings": ["r²SCAN all but closes CdO's gap, so its edges are less sure.", "The Fermi level has reached r²SCAN's own conduction band, whose carriers hold it back, so the barriers are less sure. The edges are read just behind the relaxed atoms.", "A negative barrier's size isn't reliable, since the edges were corrected after the charge had settled, and the k-mesh misses the band's extremum. It means that there is little or no barrier, and that the other is about the gap."]}, "run_times": ["structure search with the learned potential PET-MAD and D3 (100 atoms): 135 s on 16 vCPUs (AMD EPYC).", "r²SCAN+rVV10 potentials and edges of a bulk crystal in our DFT code (2 atoms): 6 s on 16 vCPUs (AMD EPYC).", "HSE06 band edges of a bulk crystal in our DFT code (2 atoms): 5 s on 16 vCPUs (AMD EPYC).", "r²SCAN+rVV10 relaxation of a slab in our DFT code, 3 runs (40 to 100 atoms): 36 to 180 s each on 16 vCPUs (AMD EPYC, Intel Xeon).", "r²SCAN+rVV10 single point of a slab in our DFT code, 3 runs (40 to 100 atoms): 87 to 356 s each on 16 vCPUs (AMD EPYC, Intel Xeon)."]}